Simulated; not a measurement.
{"series": "Diffusion of Cr along the (11-22)[1-100] symmetric tilt boundary of metals", "what_changes": "the host", "about": "These values are gathered from the members' own records, and the series may have further members that aren't given here. A pair of members is compared in the methods that have both. The methods disagree on it if two put it in opposite orders, each by more than any stated margin, and it's otherwise too close to tell if one is within that margin. Signs are counted likewise. A percentage is null where the mean size is within the margin. Agreement between methods doesn't show that they're right.", "quantities": [{"quantity": "activation energy in the easiest direction, in eV", "methods_and_checks": [{"for": ["Co (hcp)"], "about": "Each activation energy counts from the lowest state in its own cell, so a boundary that binds the mover can have a higher one than the crystal and still carry more. H, B, C, N and O were made to travel only as interstitials. This sort missed its lab check, of activation energies in metals. Differences between guests in one metal were off by 0.41 eV, or 148% of their measured size. Differences between metals' self-diffusion were off by 0.50 eV, or 54% of their measured size. Most guests' measurements are of the triple product, which includes segregation, and were compared with the route's top over the guest in the perfect crystal. The median of three of our higher-energy boundaries stood for a polycrystal. Each was taken in its easiest direction, though a real polycrystal needs the harder ones too."}, {"for": ["Ru (hcp)"], "about": "r²SCAN forms and saddles in the DFT code, from a learned potential's search, with the other methods as single points on those structures, scaled to their own lattices. They're at 0 K, with one defect in a small periodic cell. Each activation energy counts from the lowest state in its own cell, so a boundary that binds the mover can have a higher one than the crystal and still carry more. H, B, C, N and O were made to travel only as interstitials. This sort missed its lab check, of activation energies in metals. Differences between guests in one metal were off by 0.41 eV, or 148% of their measured size. Differences between metals' self-diffusion were off by 0.50 eV, or 54% of their measured size. Most guests' measurements are of the triple product, which includes segregation, and were compared with the route's top over the guest in the perfect crystal. The median of three of our higher-energy boundaries stood for a polycrystal. Each was taken in its easiest direction, though a real polycrystal needs the harder ones too."}], "members": [{"member": "Co (hcp)"}, {"member": "Ru (hcp)", "r²SCAN": 3.47, "PBEsol": 3.83, "RPBE": 3.33}]}, {"quantity": "segregation energy of the lowest state, in eV (negative where it's bound)", "methods_and_checks": [{"for": ["Co (hcp)"], "about": "Each activation energy counts from the lowest state in its own cell, so a boundary that binds the mover can have a higher one than the crystal and still carry more. H, B, C, N and O were made to travel only as interstitials. This sort missed its lab check, of activation energies in metals. Differences between guests in one metal were off by 0.41 eV, or 148% of their measured size. Differences between metals' self-diffusion were off by 0.50 eV, or 54% of their measured size. Most guests' measurements are of the triple product, which includes segregation, and were compared with the route's top over the guest in the perfect crystal. The median of three of our higher-energy boundaries stood for a polycrystal. Each was taken in its easiest direction, though a real polycrystal needs the harder ones too."}, {"for": ["Ru (hcp)"], "about": "r²SCAN forms and saddles in the DFT code, from a learned potential's search, with the other methods as single points on those structures, scaled to their own lattices. They're at 0 K, with one defect in a small periodic cell. Each activation energy counts from the lowest state in its own cell, so a boundary that binds the mover can have a higher one than the crystal and still carry more. H, B, C, N and O were made to travel only as interstitials. This sort missed its lab check, of activation energies in metals. Differences between guests in one metal were off by 0.41 eV, or 148% of their measured size. Differences between metals' self-diffusion were off by 0.50 eV, or 54% of their measured size. Most guests' measurements are of the triple product, which includes segregation, and were compared with the route's top over the guest in the perfect crystal. The median of three of our higher-energy boundaries stood for a polycrystal. Each was taken in its easiest direction, though a real polycrystal needs the harder ones too."}], "members": [{"member": "Co (hcp)"}, {"member": "Ru (hcp)", "r²SCAN": -0.07, "PBEsol": -0.07, "RPBE": -0.06}]}, {"quantity": "activation energy in the easiest direction less the perfect crystal's, in eV", "methods_and_checks": [{"for": ["Co (hcp)"], "about": "Each activation energy counts from the lowest state in its own cell, so a boundary that binds the mover can have a higher one than the crystal and still carry more. H, B, C, N and O were made to travel only as interstitials. This sort missed its lab check, of activation energies in metals. Differences between guests in one metal were off by 0.41 eV, or 148% of their measured size. Differences between metals' self-diffusion were off by 0.50 eV, or 54% of their measured size. Most guests' measurements are of the triple product, which includes segregation, and were compared with the route's top over the guest in the perfect crystal. The median of three of our higher-energy boundaries stood for a polycrystal. Each was taken in its easiest direction, though a real polycrystal needs the harder ones too."}, {"for": ["Ru (hcp)"], "about": "r²SCAN forms and saddles in the DFT code, from a learned potential's search, with the other methods as single points on those structures, scaled to their own lattices. They're at 0 K, with one defect in a small periodic cell. Each activation energy counts from the lowest state in its own cell, so a boundary that binds the mover can have a higher one than the crystal and still carry more. H, B, C, N and O were made to travel only as interstitials. This sort missed its lab check, of activation energies in metals. Differences between guests in one metal were off by 0.41 eV, or 148% of their measured size. Differences between metals' self-diffusion were off by 0.50 eV, or 54% of their measured size. Most guests' measurements are of the triple product, which includes segregation, and were compared with the route's top over the guest in the perfect crystal. The median of three of our higher-energy boundaries stood for a polycrystal. Each was taken in its easiest direction, though a real polycrystal needs the harder ones too."}], "members": [{"member": "Co (hcp)"}, {"member": "Ru (hcp)", "r²SCAN": -1.51, "PBEsol": -1.37, "RPBE": -1.26}]}, {"quantity": "activation energy of that mover's dilute flux in the easiest direction less the perfect crystal's, in eV (with the segregation energy counted)", "methods_and_checks": [{"for": ["Co (hcp)"], "about": "Each activation energy counts from the lowest state in its own cell, so a boundary that binds the mover can have a higher one than the crystal and still carry more. H, B, C, N and O were made to travel only as interstitials. This sort missed its lab check, of activation energies in metals. Differences between guests in one metal were off by 0.41 eV, or 148% of their measured size. Differences between metals' self-diffusion were off by 0.50 eV, or 54% of their measured size. Most guests' measurements are of the triple product, which includes segregation, and were compared with the route's top over the guest in the perfect crystal. The median of three of our higher-energy boundaries stood for a polycrystal. Each was taken in its easiest direction, though a real polycrystal needs the harder ones too."}, {"for": ["Ru (hcp)"], "about": "r²SCAN forms and saddles in the DFT code, from a learned potential's search, with the other methods as single points on those structures, scaled to their own lattices. They're at 0 K, with one defect in a small periodic cell. Each activation energy counts from the lowest state in its own cell, so a boundary that binds the mover can have a higher one than the crystal and still carry more. H, B, C, N and O were made to travel only as interstitials. This sort missed its lab check, of activation energies in metals. Differences between guests in one metal were off by 0.41 eV, or 148% of their measured size. Differences between metals' self-diffusion were off by 0.50 eV, or 54% of their measured size. Most guests' measurements are of the triple product, which includes segregation, and were compared with the route's top over the guest in the perfect crystal. The median of three of our higher-energy boundaries stood for a polycrystal. Each was taken in its easiest direction, though a real polycrystal needs the harder ones too."}], "members": [{"member": "Co (hcp)"}, {"member": "Ru (hcp)", "r²SCAN": -1.57, "PBEsol": -1.44, "RPBE": -1.32}]}]}